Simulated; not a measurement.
{"series": "added HX (1.4 per nm², or 2/7 for each (1×1) cell of the unreconstructed face), on α-quartz SiO₂(0001) with 9.7 geminal silanols per nm²", "what_changes": "the halogen X", "about": "These values are gathered from the members' own records, and the series may have further members that aren't given here. A pair of members is compared in the methods that have both. The methods disagree on it if two put it in opposite orders, each by more than any stated margin, and it's otherwise too close to tell if one is within that margin. Signs are counted likewise. A percentage is null where the mean size is within the margin. Agreement between methods doesn't show that they're right.", "quantities": [{"quantity": "the mean energy of HX(g) → HX(surface, split or whole), in eV", "methods_and_checks": ["r²SCAN+rVV10, on the lowest structures that a search on learned potentials and DFT's relaxations found. A mean or a change counts from the starting surface. RPBE, rev-vdW-DF2 and HSE06 are single points on the r²SCAN+rVV10 structures and lattice, and of those only rev-vdW-DF2 has dispersion. The cell keeps the untreated lattice, so a modified layer can be strained. Energies have no zero-point, thermal or spin–orbit terms, and none is a barrier. These values haven't been checked against measurements."], "members": [{"member": "F", "note": "The added atoms lie on the surface, and break none of its back bonds. Still whole: 0 of the 2 HF. Formed, and still on the surface: 2 H₂O.", "r²SCAN+rVV10": -0.74, "RPBE": -0.52, "rev-vdW-DF2": -0.64, "HSE06": -0.6}, {"member": "Cl", "note": "The added atoms lie on the surface, and break none of its back bonds. Still whole: 2 of the 2 HCl.", "r²SCAN+rVV10": -0.32, "RPBE": -0.01, "rev-vdW-DF2": -0.29, "HSE06": -0.17}], "agreement": {"margin": 0.03, "all methods": {"on_each_member's_sign": {"agree": 1, "disagree": 0, "too_close_to_tell": 1}, "on_each_pair's_order": {"agree": 1, "disagree": 0}}, "RPBE against r²SCAN+rVV10": {"on_each_member's_sign": {"agree": 1, "disagree": 0, "too_close_to_tell": 1}, "on_each_pair's_order": {"agree": 1, "disagree": 0}, "mean_difference": 0.265, "mean_absolute_difference_as_percent_of_the_mean_size": 50.0, "mean_absolute_difference_in_changes_between_members_as_percent_of_their_mean_size": 21.4}, "rev-vdW-DF2 against r²SCAN+rVV10": {"on_each_member's_sign": {"agree": 2, "disagree": 0}, "on_each_pair's_order": {"agree": 1, "disagree": 0}, "mean_difference": 0.065, "mean_absolute_difference_as_percent_of_the_mean_size": 12.3, "mean_absolute_difference_in_changes_between_members_as_percent_of_their_mean_size": 16.7}, "HSE06 against r²SCAN+rVV10": {"on_each_member's_sign": {"agree": 2, "disagree": 0}, "on_each_pair's_order": {"agree": 1, "disagree": 0}, "mean_difference": 0.145, "mean_absolute_difference_as_percent_of_the_mean_size": 27.4, "mean_absolute_difference_in_changes_between_members_as_percent_of_their_mean_size": 2.4}}}, {"quantity": "the rise of the vacuum level over the slab's inside, in eV", "methods_and_checks": ["r²SCAN+rVV10, on the lowest structures that a search on learned potentials and DFT's relaxations found. A mean or a change counts from the starting surface. RPBE, rev-vdW-DF2 and HSE06 are single points on the r²SCAN+rVV10 structures and lattice, and of those only rev-vdW-DF2 has dispersion. The cell keeps the untreated lattice, so a modified layer can be strained. Energies have no zero-point, thermal or spin–orbit terms, and none is a barrier. These values haven't been checked against measurements."], "members": [{"member": "F", "r²SCAN+rVV10": -0.34, "RPBE": -0.33, "rev-vdW-DF2": -0.34, "HSE06": -0.34}, {"member": "Cl", "r²SCAN+rVV10": 0.26, "RPBE": 0.26, "rev-vdW-DF2": 0.24, "HSE06": 0.25}], "agreement": {"margin": 0.03, "all methods": {"on_each_member's_sign": {"agree": 2, "disagree": 0}, "on_each_pair's_order": {"agree": 1, "disagree": 0}}, "RPBE against r²SCAN+rVV10": {"on_each_member's_sign": {"agree": 2, "disagree": 0}, "on_each_pair's_order": {"agree": 1, "disagree": 0}, "mean_difference": 0.005, "mean_absolute_difference_as_percent_of_the_mean_size": 1.7, "mean_absolute_difference_in_changes_between_members_as_percent_of_their_mean_size": 1.7}, "rev-vdW-DF2 against r²SCAN+rVV10": {"on_each_member's_sign": {"agree": 2, "disagree": 0}, "on_each_pair's_order": {"agree": 1, "disagree": 0}, "mean_difference": -0.01, "mean_absolute_difference_as_percent_of_the_mean_size": 3.3, "mean_absolute_difference_in_changes_between_members_as_percent_of_their_mean_size": 3.3}, "HSE06 against r²SCAN+rVV10": {"on_each_member's_sign": {"agree": 2, "disagree": 0}, "on_each_pair's_order": {"agree": 1, "disagree": 0}, "mean_difference": -0.005, "mean_absolute_difference_as_percent_of_the_mean_size": 1.7, "mean_absolute_difference_in_changes_between_members_as_percent_of_their_mean_size": 1.7}}}, {"quantity": "the energy to take off H₂O(g), in eV", "methods_and_checks": ["r²SCAN+rVV10. Each value is one local removal from the lowest structure that a search found, with ligands from within 5 Å. What stays behind was only relaxed, so a value is an upper bound, and can jump by several eV between members with the atom that was within reach and how well its hole heals. All the methods share those structures, so their agreement doesn't make such a jump a trend in etching. None has been checked against a measurement. RPBE, rev-vdW-DF2 and HSE06 are single points on the r²SCAN+rVV10 structures and lattice, and of those only rev-vdW-DF2 has dispersion. The cell keeps the untreated lattice, so a modified layer can be strained. Energies have no zero-point, thermal or spin–orbit terms, and none is a barrier."], "members": [{"member": "F", "note": "Bonds cut: none. It had 2 of its 2 ligands already.", "r²SCAN+rVV10": 0.7, "RPBE": 0.36, "rev-vdW-DF2": 0.65, "HSE06": 0.53}, {"member": "Cl", "note": "Bonds cut: 1 Si–O and 1 Cl–H. It had 1 of its 2 ligands, and took 1 from other atoms.", "r²SCAN+rVV10": 0.85, "RPBE": 0.53, "rev-vdW-DF2": 0.83, "HSE06": 0.72}], "agreement": {"margin": 0.03, "all methods": {"on_each_member's_sign": {"agree": 2, "disagree": 0}, "on_each_pair's_order": {"agree": 1, "disagree": 0}}, "RPBE against r²SCAN+rVV10": {"on_each_member's_sign": {"agree": 2, "disagree": 0}, "on_each_pair's_order": {"agree": 1, "disagree": 0}, "mean_difference": -0.33, "mean_absolute_difference_as_percent_of_the_mean_size": 42.6, "mean_absolute_difference_in_changes_between_members_as_percent_of_their_mean_size": 13.3}, "rev-vdW-DF2 against r²SCAN+rVV10": {"on_each_member's_sign": {"agree": 2, "disagree": 0}, "on_each_pair's_order": {"agree": 1, "disagree": 0}, "mean_difference": -0.035, "mean_absolute_difference_as_percent_of_the_mean_size": 4.5, "mean_absolute_difference_in_changes_between_members_as_percent_of_their_mean_size": 20.0}, "HSE06 against r²SCAN+rVV10": {"on_each_member's_sign": {"agree": 2, "disagree": 0}, "on_each_pair's_order": {"agree": 1, "disagree": 0}, "mean_difference": -0.15, "mean_absolute_difference_as_percent_of_the_mean_size": 19.4, "mean_absolute_difference_in_changes_between_members_as_percent_of_their_mean_size": 26.7}}}]}